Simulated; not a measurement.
{"material": "amorphous As₄₈Si₁₀Te₄₂", "family": "chalcogenide glasses", "design": {"Ge": 0, "As": 48, "Sb": 0, "Si": 10, "Ga": 0, "chalcogens": {"Te": 100}}, "nominal_atomic_percent": {"As": 48, "Si": 10, "Te": 42.0}, "method": "One small cell of this glass, which a learned potential quenched from the melt. r²SCAN-D3 in the DFT code relaxed the atoms without spin, in a cell whose volume the potential had set, and HSE06 was run on the result. A gap lies between a cell's highest filled and lowest empty levels at Γ. The gap without tail states leaves about four orbitals per hundred atoms out of each band. The formation energy is from the elements' crystals, with no correction. The quench is many orders of magnitude faster than any real melt's, and the glass has no hydrogen or pores, so a deposited film may be denser or lighter. This composition may crystallise or unmix when it is really melted. In tests r²SCAN-D3 lowered the potential's resting cells by 20 to 75 meV/atom, so the potential's structures are approximate.", "check_against_measurements": "None of these values has been checked against measurements.", "atoms_in_the_cell": {"As": 38, "Si": 8, "Te": 33}, "shows_crystalline_order": false, "formation_energy_ev_per_atom": 0.098, "r2scan_gap_ev": 0.483, "r2scan_gap_without_tail_states_ev": 0.972, "hse06_gap_ev": 0.703, "hse06_gap_without_tail_states_ev": 1.279, "relaxation": {"converged": true, "steps": 18, "energy_change_ev": -2.795, "largest_force_left_ev_per_angstrom": 0.056}, "structure_from_the_learned_potential": {"cubic_cell_side_angstrom": 13.509, "positions_angstrom": {"As": [[7.493, 9.134, 1.888], [9.117, 1.267, 9.123], [10.755, 6.479, 10.298], [10.886, 11.372, 11.97], [10.589, 13.446, 7.644], [1.571, 3.045, 11.763], [5.755, 11.809, 2.983], [13.006, 6.753, 7.762], [1.118, 0.93, 10.513], [6.363, 5.699, 2.463], [8.401, 12.664, 0.649], [10.001, 8.079, 12.143], [2.286, 12.046, 2.049], [1.628, 9.683, 8.373], [11.233, 0.268, 11.597], [12.785, 7.38, 0.226], [7.815, 12.964, 10.265], [4.121, 6.736, 2.52], [6.283, 1.952, 4.292], [0.831, 8.487, 6.267], [0.543, 6.559, 10.296], [12.93, 3.104, 13.002], [2.603, 3.007, 2.225], [9.434, 11.101, 9.947], [6.184, 0.075, 1.188], [8.966, 6.066, 13.126], [0.841, 6.168, 1.692], [4.702, 12.244, 13.08], [11.26, 8.266, 8.688], [12.558, 0.7, 0.167], [12.782, 10.127, 10.955], [2.053, 3.611, 7.962], [4.233, 10.627, 1.408], [5.621, 0.771, 6.378], [11.471, 7.511, 2.329], [2.895, 0.258, 0.387], [2.916, 4.916, 3.809], [3.297, 11.058, 7.134]], "Si": [[9.938, 7.683, 6.837], [7.138, 7.1, 0.688], [0.448, 3.846, 1.501], [8.868, 0.409, 12.207], [0.953, 10.938, 12.389], [0.98, 13.273, 12.601], [9.276, 0.262, 5.699], [0.678, 4.24, 9.868]], "Te": [[12.702, 10.212, 5.06], [0.532, 9.615, 0.967], [7.86, 9.269, 11.127], [10.038, 9.615, 1.635], [3.738, 13.138, 4.051], [1.276, 1.714, 4.127], [4.173, 3.083, 9.48], [8.706, 2.718, 5.18], [4.959, 4.028, 5.258], [2.934, 6.01, 7.254], [7.295, 7.627, 4.054], [8.062, 2.819, 12.265], [10.679, 12.877, 3.811], [7.297, 12.256, 6.256], [12.483, 3.212, 3.445], [7.129, 2.52, 7.891], [3.107, 6.805, 9.901], [11.835, 3.393, 9.354], [3.136, 10.44, 11.205], [9.972, 9.947, 5.7], [11.317, 5.946, 5.696], [3.338, 9.314, 5.184], [8.372, 5.484, 9.646], [13.383, 11.549, 8.856], [3.121, 6.056, 0.184], [5.285, 10.453, 8.689], [7.632, 6.852, 7.354], [5.767, 2.746, 0.25], [9.493, 1.124, 2.026], [5.504, 7.467, 12.349], [3.614, 0.406, 9.887], [10.123, 5.314, 1.861], [12.383, 1.787, 7.154]]}}, "structure_relaxed_by_dft": {"cubic_cell_side_angstrom": 13.509, "positions_angstrom": {"As": [[7.444, 9.663, 1.787], [9.108, 1.505, 9.207], [10.437, 6.447, 10.4], [10.779, 11.53, 11.785], [10.661, 0.135, 7.839], [1.761, 2.802, 11.895], [5.916, 12.102, 2.65], [13.047, 6.009, 7.922], [1.172, 0.766, 10.559], [6.286, 6.31, 2.795], [8.666, 12.908, 0.735], [9.816, 8.18, 12.06], [2.344, 11.93, 2.246], [1.375, 9.47, 8.34], [11.323, 0.432, 11.506], [12.588, 7.566, 0.59], [7.86, 13.15, 10.31], [3.842, 6.726, 2.606], [6.238, 1.592, 4.304], [0.608, 8.344, 6.226], [0.814, 6.362, 10.269], [13.033, 3.085, 12.973], [2.582, 3.04, 2.06], [9.394, 11.284, 9.77], [6.302, 0.092, 0.638], [8.616, 6.344, 13.221], [0.762, 6.24, 1.82], [4.401, 11.651, 12.902], [11.472, 7.779, 8.642], [12.569, 0.719, 0.152], [12.536, 10.149, 10.803], [2.441, 3.3, 8.073], [4.301, 10.478, 1.582], [5.796, 0.584, 6.546], [11.214, 7.755, 2.656], [2.948, 13.449, 0.371], [2.965, 4.725, 3.848], [3.09, 10.827, 7.113]], "Si": [[10.066, 7.461, 6.723], [6.954, 7.546, 0.835], [0.411, 3.956, 1.506], [9.017, 0.555, 12.2], [0.687, 10.878, 12.309], [0.958, 13.166, 12.644], [9.479, 0.117, 5.761], [1.156, 4.061, 9.981]], "Te": [[12.779, 10.178, 4.954], [0.196, 9.944, 1.103], [7.732, 9.526, 11.122], [10.025, 9.872, 1.617], [3.901, 13.165, 4.061], [1.173, 1.403, 3.577], [4.463, 2.794, 9.716], [8.761, 2.512, 5.057], [5.006, 3.741, 5.233], [3.06, 5.68, 7.163], [6.716, 8.574, 4.127], [7.885, 2.848, 12.195], [11.121, 13.068, 3.907], [7.489, 12.104, 6.394], [12.537, 3.262, 3.508], [7.23, 2.622, 7.678], [3.314, 6.867, 9.638], [12.166, 3.727, 9.229], [2.876, 10.28, 11.235], [10.053, 9.706, 5.492], [11.006, 5.538, 5.551], [2.908, 9.0, 5.131], [8.237, 5.522, 9.345], [13.218, 11.431, 8.622], [2.86, 6.229, 0.174], [5.289, 10.185, 8.245], [7.648, 7.485, 7.492], [6.777, 2.65, 1.251], [9.749, 1.384, 2.239], [5.432, 7.732, 12.454], [3.69, 0.098, 10.009], [10.001, 5.572, 1.815], [12.315, 2.036, 7.019]]}}, "run_times": ["a learned potential's quench at 0.5 K/ps in LAMMPS, 4 melts to a run, 4 runs (400 atoms): 5,954 to 6,341 s each on 4 vCPUs (AMD EPYC).", "a learned potential's quench of 6 small cells in LAMMPS (79 atoms): 211 s on 4 vCPUs (AMD EPYC).", "r²SCAN-D3 relaxation, 6 runs (79 to 80 atoms): 232 to 678 s each on 16 vCPUs (Intel Xeon).", "r²SCAN-D3 single point, 6 runs (79 to 80 atoms): 11 to 27 s each on 16 vCPUs (AMD EPYC, Intel Xeon).", "HSE06 single point, 6 runs (79 to 80 atoms): 32 to 94 s each on 16 vCPUs (AMD EPYC, Intel Xeon)."]}